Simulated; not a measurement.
{"material": "Pa-3 FeS₂(100) on P-4m2 AlGaAs₂(001) [zincblende (100)]", "family": "junctions of semiconductors and insulators", "design": {"substrate": "AlGaAs2", "film": "FeS2", "fit": 1}, "method": "One abrupt interface between two stoichiometric slabs in vacuum, at 0 K, with the film strained to the substrate. Indices are on the axes of each space group's standard setting. Each crystal was relaxed beforehand in r²SCAN+rVV10 in VASP. The learned potential PET-MAD ranked its faces and endings, and with D3 chose the arrangement, and but for magnetic metals and some other magnets set the film's thinning and inner displacements and each slab's far face, which DFT holds as they are. r²SCAN+rVV10 in our DFT code (PAW, 480 eV, dipole correction) relaxed up to 6 Å on each side of the interface, and the same atoms of each slab alone, for up to three pairs of endings. The values are those of the pair with the highest work of separation less the cost of its two cuts, which is the potential's less what the bare slabs gain in DFT. A further search with PET-MAD and D3 then tried AlGaAs₂(001) with endings that keep alternate atoms of a plane, as on a chessboard. Its best pair of endings was relaxed in the same way, with its next if that was within 0.5 J/m², unless the potential put them over 1.5 J/m² behind the first search's best. They're ranked against single points of the first search's leading pair on that build, whose relaxed bare film they use where they share it. In that ranking the cuts' costs are from the bare slabs' DFT energies, with the potential's allowance for one face of a slab having relaxed more than the other. Any lead of under 0.4 J/m² then counts as a tie, as does one against a further pair that rests on the cost of a slab whose two faces are unlike. Band edges are those of the unstrained bulk crystals in HSE06, plus any spin–orbit shift, lined up by the atoms' potentials in each slab's middle, and followed to the interface along any field there. The spin–orbit shifts of AlGaAs₂ are from r²SCAN in VASP.", "check_against_measurements": {"summary": "The valence offsets were compared with published measurements on 103 pairs, whatever face was measured, and the conduction offsets on 40, many of them derived from measured gaps. They were 0.91 and 0.93 eV off (root mean square). Half of the valence offsets were within 0.38 eV, but 19 missed by over 1 eV, and the worst by 3.9 eV. Sorted afterwards, those with a face that is said to be made neutral by a partly filled plane, or with a warning of a field, did no better than predicting no change, and those with a gap of over 6 eV were about 1.2 eV off. The work and the dipole are unchecked. About a fifth of the library was added after this comparison: most of its magnets, ordered alloys and semimetals, every crystal of over 24 atoms, and those with Pr, Nd or a noble gas.", "properties": {"valence offset": {"bar": "missed, with a mean error in a change of 0.92 eV, against a bar of 0.35 and 1.76 for predicting no change", "least_change_taken_as_resolved": "0.95 eV"}, "conduction offset": {"bar": "missed, with a mean error in a change of 0.70 eV, against a bar of 0.35 and 1.42 for predicting no change", "least_change_taken_as_resolved": "0.95 eV"}}}, "warnings": ["Under this face, AlGaAs₂'s ordered cell has planes with unlike shares of Ga and Al, where a random alloy's are alike. So its bare levels and the values belong to this ordering and ending, and needn't be the alloy's.", "AlGaAs₂ is a small ordered cell, which stands for a crystal whose mixed atoms are usually disordered. Its gap and band edges may differ from a random one's by a few tenths of an eV.", "Nothing tests how far the two crystals would react in time, or whether this interface could be grown. Other faces, endings or oxygen contents can give very different values."], "caution": "Some of these results are doubtful; see the notes after them.", "substrate": {"formula": "AlGaAs2", "space_group": "P-4m2", "lattice_lengths_A": [3.996, 3.996, 5.672], "face": "(001)", "cells_in_the_ending": 2, "outer_planes_before_relaxing": "Al, As₂ at 1.4 Å, Ga₂ at 2.8 Å", "on_the_relaxed_bare_face": "each element's outermost atom lies at a depth of 0.0 Å for Al, 0.0 Å for As and 1.5 Å for Ga", "hse06_gap_eV": 1.75, "r2scan_rvv10_gap_without_spin_orbit_coupling_eV": 1.46, "spin_orbit_coupling_included": true, "bare_ionisation_energy_eV": 5.23, "bare_electron_affinity_eV": 3.48}, "film": {"formula": "FeS2", "space_group": "Pa-3", "lattice_lengths_A": [5.389, 5.389, 5.389], "face": "(100)", "cells_in_the_ending": 1, "outer_planes_before_relaxing": "S₂, Fe₂ at 0.6 Å, S₂ at 1.2 Å, S₂ at 2.7 Å", "on_the_relaxed_bare_face": "each element's outermost atom lies at a depth of 0.0 Å for S and 0.7 Å for Fe", "note": "The lattice lengths are the unstrained crystal's, and the bare levels the strained film's.", "hse06_gap_eV": 2.24, "r2scan_rvv10_gap_without_spin_orbit_coupling_eV": 0.92, "spin_orbit_coupling_included": false, "bare_ionisation_energy_eV": 6.49, "bare_electron_affinity_eV": 4.26}, "fit": "1 cell of FeS₂(100) on 2 of AlGaAs₂(001), with [001] along [110], in 31.9 Å² and 86 atoms; the film is strained by +4.9% and +4.9% in the plane and −1.3% along its normal", "values": {"valence_offset_eV": -1.23, "conduction_offset_eV": -0.74, "work_of_separation_J_per_m2": 1.49, "shortest_distance_across_A": 2.32, "interface_dipole_eV": null, "alignment": "staggered (type II), with the lower conduction edge in FeS₂ and the higher valence edge in AlGaAs₂"}, "standard_errors": {"work_of_separation_J_per_m2": 0.14, "valence_offset_eV": 0.11, "conduction_offset_eV": 0.11, "interface_dipole_eV": null, "shortest_distance_across_A": 0.04}, "definitions": {"valence_offset_eV": "The film's valence edge less the substrate's.", "conduction_offset_eV": "The film's conduction edge less the substrate's.", "work_of_separation_J_per_m2": "The energy to part the interface into two relaxed slabs, with the film still strained.", "shortest_distance_across_A": "The shortest distance between an atom of the substrate and one of the film.", "interface_dipole_eV": "How far joining raises the film's levels against the substrate's, from where a common vacuum level puts them.", "standard_errors": "Rough allowances for tied endings, a field in a slab, charge in r²SCAN's bands or a semimetal's gap on the k-mesh. They aren't statistical, and leave out the method's own error."}, "search": ["the learned potential PET-MAD, with D3's dispersion, relaxed 32 placings in its first search and 30 more in its further one, and has a work of separation of 1.36 J/m² for the reported placing", "AlGaAs₂(001) is made neutral by a partly filled outer plane, and ends, before relaxing and in 2 cells of its face, in Al, As₂ at 1.4 Å, Ga₂ at 2.8 Å", "FeS₂ ends, before relaxing and in one cell of its face, in S₂, Fe₂ at 0.6 Å, S₂ at 1.2 Å, S₂ at 2.7 Å", "AlGaAs₂'s indices are on its ordered cell's axes, and its (001) is the (100) face of its parent zincblende"], "other_endings": null, "bonding": "shortest distance across 2.32 Å (S–Al, the film's atom first); contacts within 1.17 times their covalent radii and 0.7 Å of both atoms' shortest: S–Al 6.3 per nm² at 2.32–2.41 Å, Fe–As 6.3 per nm² at 2.54–2.65 Å, Fe–Al 3.1 per nm² at 2.69 Å", "structure": {"cell_A": [[3.996, 3.996, 0.0], [-3.996, 3.996, 0.0], [0.0, 0.0, 57.6]], "symbols": "Al As As Ga Ga As As Al Al As As Ga Ga As As Al Al As As Ga Ga As As Al Al As As Ga Ga As As Al S S Fe Fe S S S S Fe Fe S S S S Fe Fe S S S S Fe Fe S S S S Fe Fe S S S S Fe Fe S S S S Fe Fe S S S S Fe Fe S S S S Fe Fe S S", "substrate_atoms": 32, "positions_from_the_learned_potential_A": [[2.0, 2.01, 6.71], [2.0, 4.31, 6.66], [-2.0, 3.7, 6.66], [0.0, 0.0, 8.16], [0.0, 4.0, 8.16], [-0.01, 6.0, 9.63], [0.01, 2.0, 9.63], [2.0, 2.0, 11.03], [-2.0, 2.0, 11.03], [2.0, 4.0, 12.45], [-2.0, 4.0, 12.45], [0.0, 0.0, 13.87], [0.0, 4.0, 13.87], [0.0, 5.99, 15.29], [0.0, 2.0, 15.29], [2.0, 2.0, 16.7], [-2.0, 2.0, 16.7], [2.0, 4.0, 18.12], [-2.0, 4.0, 18.12], [0.0, 0.0, 19.54], [0.0, 4.0, 19.54], [0.0, 5.99, 20.96], [0.0, 2.0, 20.96], [-2.0, 5.98, 22.38], [-2.0, 2.01, 22.35], [1.95, 4.02, 23.74], [-1.99, 3.97, 23.79], [-0.06, 0.07, 25.16], [0.02, 4.04, 25.27], [-0.17, 6.1, 26.64], [0.52, 1.95, 26.62], [-1.79, 2.24, 26.92], [1.66, 2.73, 50.94], [-3.33, 3.73, 50.94], [-0.35, 5.82, 50.28], [-0.23, 1.71, 50.27], [1.67, 4.65, 49.89], [-1.4, 3.72, 49.88], [0.57, 1.71, 48.31], [-0.34, 6.62, 48.31], [-2.34, 3.71, 47.73], [1.65, 3.71, 47.73], [-1.27, 1.71, 47.13], [-0.35, 4.79, 47.13], [1.66, 2.81, 45.68], [-3.24, 3.72, 45.68], [-0.34, 5.71, 45.08], [-0.34, 1.72, 45.08], [1.66, 4.62, 44.48], [-1.43, 3.71, 44.48], [0.56, 1.71, 43.02], [-0.34, 6.62, 43.02], [-2.34, 3.72, 42.42], [1.66, 3.71, 42.42], [-1.24, 1.72, 41.82], [-0.34, 4.81, 41.82], [1.66, 2.81, 40.36], [-3.24, 3.72, 40.36], [-0.34, 5.71, 39.76], [-0.34, 1.72, 39.76], [1.66, 4.62, 39.16], [-1.43, 3.71, 39.16], [0.56, 1.71, 37.7], [-0.34, 6.62, 37.7], [-2.34, 3.72, 37.1], [1.66, 3.71, 37.1], [-1.24, 1.72, 36.5], [-0.34, 4.81, 36.5], [1.66, 2.81, 35.04], [-3.24, 3.72, 35.04], [-0.34, 5.71, 34.44], [-0.34, 1.72, 34.44], [1.66, 4.62, 33.84], [-1.43, 3.71, 33.84], [0.57, 1.72, 32.39], [-0.33, 6.63, 32.39], [-2.34, 3.72, 31.79], [1.68, 3.71, 31.78], [-1.24, 1.72, 31.2], [-0.33, 4.82, 31.2], [1.68, 2.76, 29.7], [-3.29, 3.73, 29.68], [-0.33, 5.66, 29.13], [-0.39, 1.76, 29.14], [1.65, 4.66, 28.63], [-1.39, 3.75, 28.63]], "relaxed_positions_A": [[2.0, 2.01, 6.71], [2.0, 4.31, 6.66], [-2.0, 3.7, 6.66], [0.0, 0.0, 8.16], [0.0, 4.0, 8.16], [-0.01, 6.0, 9.63], [0.01, 2.0, 9.63], [2.0, 2.0, 11.03], [-2.0, 2.0, 11.03], [2.0, 4.0, 12.45], [-2.0, 4.0, 12.45], [0.0, 0.0, 13.87], [0.0, 4.0, 13.87], [0.0, 5.99, 15.29], [0.0, 2.0, 15.29], [2.0, 2.0, 16.7], [-2.0, 2.0, 16.7], [2.0, 4.0, 18.12], [-2.0, 4.0, 18.12], [0.0, 0.0, 19.54], [0.0, 4.0, 19.54], [0.0, 5.99, 20.96], [0.0, 2.0, 20.96], [-2.0, 5.98, 22.39], [-2.0, 2.01, 22.36], [1.95, 4.02, 23.76], [-1.99, 3.97, 23.81], [-0.06, 0.08, 25.17], [0.02, 4.04, 25.3], [-0.17, 6.11, 26.65], [0.53, 1.94, 26.66], [-1.8, 2.25, 26.9], [1.68, 2.71, 50.97], [-3.31, 3.71, 50.98], [-0.33, 5.81, 50.31], [-0.22, 1.69, 50.31], [1.68, 4.64, 49.92], [-1.39, 3.71, 49.92], [0.58, 1.7, 48.34], [-0.33, 6.61, 48.35], [-2.33, 3.7, 47.77], [1.66, 3.69, 47.77], [-1.25, 1.7, 47.17], [-0.33, 4.77, 47.17], [1.67, 2.8, 45.72], [-3.23, 3.71, 45.72], [-0.32, 5.7, 45.12], [-0.33, 1.7, 45.12], [1.67, 4.61, 44.52], [-1.42, 3.7, 44.52], [0.58, 1.7, 43.06], [-0.32, 6.6, 43.06], [-2.32, 3.7, 42.46], [1.67, 3.7, 42.46], [-1.23, 1.71, 41.86], [-0.33, 4.8, 41.86], [1.67, 2.8, 40.4], [-3.23, 3.71, 40.4], [-0.32, 5.7, 39.8], [-0.33, 1.7, 39.8], [1.67, 4.61, 39.2], [-1.42, 3.7, 39.2], [0.58, 1.7, 37.74], [-0.32, 6.6, 37.74], [-2.32, 3.7, 37.14], [1.67, 3.7, 37.14], [-1.23, 1.71, 36.54], [-0.33, 4.8, 36.54], [1.67, 2.8, 35.08], [-3.23, 3.71, 35.08], [-0.32, 5.7, 34.48], [-0.33, 1.7, 34.48], [1.67, 4.61, 33.88], [-1.42, 3.7, 33.88], [0.59, 1.71, 32.41], [-0.32, 6.61, 32.42], [-2.33, 3.71, 31.81], [1.69, 3.69, 31.8], [-1.22, 1.71, 31.2], [-0.31, 4.8, 31.21], [1.71, 2.75, 29.71], [-3.27, 3.72, 29.69], [-0.31, 5.65, 29.14], [-0.39, 1.74, 29.14], [1.68, 4.64, 28.61], [-1.37, 3.74, 28.63]], "largest_force_eV_per_A": 0.015}, "notes_on_the_results": {"warnings": ["AlGaAs₂'s bare levels, and so the dipole, are those of its partly filled plane, and may be far from a real surface's. So may the line-up, where the crystals hardly bond.", "Alone, the slab of AlGaAs₂ has rearranged, moving an atom of Al by 1.3 Å, much as in the joined cell. Its bare levels are that slab's, and the work is measured against it.", "Another arrangement ties with the reported one, so its values could have come first.", "The comparison with measurements was made on an earlier build than this pair's runs, and wasn't repeated on theirs."], "why_null": "Values of other_endings and interface_dipole_eV that aren't known to be sound are left out."}, "run_times": ["structure search with the learned potential PET-MAD and D3 (86 atoms): 196 s on 16 vCPUs (AMD EPYC).", "r²SCAN+rVV10 potentials and edges of a bulk crystal in our DFT code, 2 runs (4 to 12 atoms): 7 to 13 s each on 16 vCPUs (AMD EPYC, Intel Xeon).", "HSE06 band edges of a bulk crystal in our DFT code, 2 runs (4 to 12 atoms): 9 s each on 16 vCPUs (AMD EPYC).", "r²SCAN+rVV10 relaxation of a slab in our DFT code, 3 runs (32 to 86 atoms): 42 to 392 s each on 16 vCPUs (Intel Xeon).", "r²SCAN+rVV10 single point of a slab in our DFT code, 3 runs (32 to 86 atoms): 25 to 144 s each on 16 vCPUs (Intel Xeon).", "structure search with the learned potential PET-MAD and D3 (86 atoms): 261 s on 16 vCPUs (AMD EPYC).", "r²SCAN+rVV10 single point of a slab in our DFT code, 7 runs (32 to 86 atoms): 24 to 350 s each on 8 vCPUs (AMD EPYC, Intel Xeon).", "potentials and band edges of a bulk crystal in our DFT code, in r²SCAN+rVV10, 2 runs (4 to 12 atoms): 6 to 11 s each on 16 vCPUs (AMD EPYC, Intel Xeon).", "r²SCAN+rVV10 relaxation of a slab in our DFT code, 2 runs (86 atoms): 223 to 379 s each on 16 vCPUs (Intel Xeon).", "r²SCAN+rVV10 relaxation of a slab in our DFT code, 2 runs (32 atoms): 41 to 110 s each on 8 vCPUs (AMD EPYC, Intel Xeon).", "energies of bare slabs, with their faces cut and relaxed, in the learned potential PET-MAD with D3, 2 runs (32 atoms): 30 to 31 s each on 4 vCPUs (AMD EPYC).", "HSE06 band edges of AlGaAs₂, at listed points and over the zone, in our DFT code (4 atoms): 11 s on 16 vCPUs (AMD EPYC).", "HSE06 band edges of FeS₂, at listed points and over the zone, in our DFT code (12 atoms): 10 s on 16 vCPUs (AMD EPYC)."]}